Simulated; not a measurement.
{"material": "Fm-3m Cu(111) on P2₁/c ZrO₂(110)", "family": "metals on semiconductors and insulators", "design": {"substrate": "ZrO2", "film": "Cu", "fit": 1}, "method": "One abrupt interface between two stoichiometric slabs in vacuum, at 0 K, with the film strained to the substrate. Indices are on the axes of each space group's standard setting. Each crystal was relaxed beforehand in r²SCAN+rVV10 in VASP. The learned potential PET-MAD ranked its faces and endings, and with D3 chose the arrangement, and but for magnetic metals and some other magnets set the film's thinning and inner displacements and each slab's far face, which DFT holds as they are. r²SCAN+rVV10 in our DFT code (PAW, 480 eV, dipole correction) relaxed up to 6 Å on each side of the interface, and the same atoms of each slab alone, for up to three pairs of endings. The values are those of the pair with the highest work of separation less the cost of its two cuts, which is the potential's less what the bare slabs gain in DFT. Band edges are those of the unstrained bulk crystals in HSE06, plus any spin–orbit shift from r²SCAN in VASP, lined up by the atoms' potentials in each slab's middle, and followed to the interface along any field there.", "check_against_measurements": {"summary": "The barriers were compared with published measurements on 249 pairs, whatever face was measured and with a pair's two barriers related by its measured gap, and were 0.45 eV off for electrons and 0.53 for holes (root mean square), with the largest misses on wide gaps. Their differences between two substrates under one metal beat predicting none, though for electrons only narrowly without the gaps of over 5 eV, but those between two metals on one substrate didn't: they were 0.44 eV off against 0.38, though 70% of those measured at 0.2 eV or more had the right sign. The works were compared with those of 62 pairs, mostly from liquid drops on ceramics or glass and then raised by 28% (the median by which the solid metals' calculated surface energies exceed their liquids' measured surface tensions), and were 0.76 J/m² too high on average, most of all on nitrides, SiC and diamond, and their differences were worse than predicting none (1.04 against 0.54 J/m²). The dipole is unchecked. Where two metals' barriers were calculated to differ by 0.65 eV or more, the measured difference was typically a third of that, so a ranking of metals is the calculation's, and may not hold in real contacts. The 25 electron barriers that were calculated at 0.6 eV or less, with 1.5 eV or more for holes, were 0.5 eV too low on average. About a fifth of the library was added after this comparison: most of its magnets, ordered alloys and semimetals, every crystal of over 24 atoms, and those with Pr, Nd or a noble gas. Eleven electron barriers with those metals, seven of them Cr's, were then 0.77 eV off, or 0.43 without Cr on BN, which was 2.2 eV too low. Three more were stopped unfinished.", "properties": {"electron barrier": {"bar": "missed, with an error in a change of substrate of 0.63 eV, against a bar of 0.40 and 1.31 for predicting no change", "least_change_taken_as_resolved": "0.65 eV"}, "hole barrier": {"bar": "missed, with an error in a change of substrate of 0.80 eV, against a bar of 0.40 and 1.71 for predicting no change", "least_change_taken_as_resolved": "0.8 eV"}}, "failed": {"a barrier's change between two metals on one substrate": "an error of 0.44 eV, against a bar of 0.40 and 0.38 for predicting no change", "work of separation": "an error in a change of 1.04 J/m², against a bar of 0.45 and 0.54 for predicting no change"}}, "warnings": ["Nothing tests how far the two crystals would react in time, or whether this interface could be grown. Other faces, endings or oxygen contents can give very different values."], "caution": "Some of these results are doubtful; see the notes after them.", "substrate": {"formula": "ZrO2", "space_group": "P2_1/c", "lattice_lengths_A": [5.141, 5.22, 5.318], "face": "(110)", "cells_in_the_ending": 1, "outer_planes_before_relaxing": "ZrO₃, Zr at 0.5 Å, O at 0.8 Å, O at 1.5 Å", "on_the_relaxed_bare_face": "each element's outermost atom lies at a depth of 0.0 Å for O and 0.4 Å for Zr", "hse06_gap_eV": 5.2, "r2scan_rvv10_gap_without_spin_orbit_coupling_eV": 4.13, "spin_orbit_coupling_included": true, "bare_ionisation_energy_eV": 6.92, "bare_electron_affinity_eV": 1.72}, "film": {"formula": "Cu", "space_group": "Fm-3m", "lattice_lengths_A": [3.569, 3.569, 3.569], "face": "(111)", "cells_in_the_ending": 1, "outer_planes_before_relaxing": "Cu, Cu at 2.1 Å", "note": "The lattice lengths are the unstrained crystal's, and the bare levels the strained film's.", "bare_work_function_eV": 5.09}, "fit": "15 cells of Cu(111) on 2 of ZrO₂(110), with [10-1] along [1-10], in 77.4 Å² and 210 atoms; the film is strained by −3.2% and −3.4% in the plane and +1.9% along its normal", "values": {"electron_barrier_eV": 1.76, "hole_barrier_eV": 3.45, "work_of_separation_J_per_m2": 1.09, "shortest_distance_across_A": 1.98, "interface_dipole_eV": 1.62}, "standard_errors": {}, "definitions": {"electron_barrier_eV": "The substrate's conduction edge less the Fermi level.", "hole_barrier_eV": "The Fermi level less the substrate's valence edge.", "work_of_separation_J_per_m2": "The energy to part the interface into two relaxed slabs, with the film still strained.", "shortest_distance_across_A": "The shortest distance between an atom of the substrate and one of the film.", "interface_dipole_eV": "How far joining raises the film's levels against the substrate's, from where a common vacuum level puts them."}, "search": ["the learned potential PET-MAD, with D3's dispersion, relaxed 32 placings, and has a work of separation of 1.36 J/m² for this one", "ZrO₂ ends, before relaxing and in one cell of its face, in ZrO₃, Zr at 0.5 Å, O at 0.8 Å, O at 1.5 Å"], "other_endings": [], "bonding": "shortest distance across 1.98 Å (Cu–O, the film's atom first); contacts within 1.17 times their covalent radii and 0.7 Å of both atoms' shortest: Cu–O 6.5 per nm² at 1.98–2.15 Å, Cu–Zr 12.9 per nm² at 2.78–3.46 Å", "structure": {"cell_A": [[-0.831, 7.28, 0.0], [-10.636, 0.0, 0.0], [0.0, 0.0, 43.2]], "symbols": "O O O Zr Zr O O Zr Zr O O O O O O Zr Zr O O Zr Zr O O O O O O Zr Zr O O Zr Zr O O O O O O Zr Zr O O Zr Zr O O O O O O Zr Zr O O Zr Zr O O O O O O Zr Zr O O Zr Zr O O O O O O Zr Zr O O Zr Zr O O O O O O Zr Zr O O Zr Zr O O O O O O Zr Zr O O Zr Zr O O O O O O Zr Zr O O Zr Zr O O O Cu Cu Cu Cu Cu Cu Cu Cu Cu Cu Cu Cu Cu Cu Cu Cu Cu Cu Cu Cu Cu Cu Cu Cu Cu Cu Cu Cu Cu Cu Cu Cu Cu Cu Cu Cu Cu Cu Cu Cu Cu Cu Cu Cu Cu Cu Cu Cu Cu Cu Cu Cu Cu Cu Cu Cu Cu Cu Cu Cu Cu Cu Cu Cu Cu Cu Cu Cu Cu Cu Cu Cu Cu Cu Cu Cu Cu Cu Cu Cu Cu Cu Cu Cu Cu Cu Cu Cu Cu Cu", "substrate_atoms": 120, "positions_from_the_learned_potential_A": [[-2.54, 4.17, 7.02], [-5.06, 4.27, 7.08], [-2.24, 7.17, 7.15], [-3.88, 2.59, 7.4], [-3.78, 5.93, 7.52], [-4.01, 0.49, 7.36], [-10.88, 2.27, 8.52], [-1.21, 4.09, 8.65], [-0.38, 0.22, 8.8], [-2.88, 2.71, 9.05], [-5.26, 5.82, 9.11], [-2.62, 5.72, 9.23], [-1.58, 0.65, 10.58], [-4.23, 0.74, 10.66], [-1.22, 3.64, 10.75], [-3.87, 6.25, 10.89], [-2.95, 2.4, 11.09], [-3.88, 4.22, 11.33], [-5.62, 5.97, 12.06], [-0.36, 0.51, 12.37], [-5.62, 3.96, 12.56], [-2.96, 6.59, 12.67], [-4.39, 2.19, 12.78], [-1.73, 2.24, 12.83], [-1.59, 4.42, 14.22], [-4.25, 4.47, 14.28], [-0.36, 0.07, 14.38], [-3.02, 2.69, 14.49], [-2.96, 6.15, 14.68], [-3.02, 0.69, 14.99], [-4.79, 2.43, 15.7], [-5.68, 4.26, 16.01], [-4.79, 0.43, 16.2], [-2.13, 3.06, 16.31], [-4.39, 5.93, 16.41], [-1.73, 5.98, 16.47], [-0.76, 0.88, 17.86], [-3.42, 0.94, 17.91], [-5.68, 3.81, 18.02], [-3.02, 6.44, 18.13], [-2.13, 2.61, 18.32], [-3.02, 4.44, 18.63], [-4.79, 6.18, 19.35], [-4.86, 0.72, 19.61], [-4.78, 4.16, 19.8], [-2.13, 6.8, 19.95], [-3.56, 2.38, 20.05], [-0.9, 2.46, 20.11], [-0.72, 4.66, 21.47], [-3.39, 4.66, 21.51], [-4.89, 0.32, 21.64], [-2.15, 2.93, 21.79], [-2.11, 6.35, 21.98], [-2.17, 0.92, 22.28], [-3.92, 2.63, 23.0], [-4.83, 4.48, 23.18], [-3.91, 0.59, 23.35], [-1.3, 3.4, 23.59], [-3.58, 6.13, 23.57], [-0.84, 6.22, 23.68], [-7.86, 4.17, 7.02], [-10.38, 4.27, 7.08], [-7.55, 7.17, 7.15], [-9.2, 2.59, 7.4], [-9.1, 5.93, 7.52], [-9.33, 0.49, 7.36], [-5.56, 2.27, 8.52], [-6.53, 4.09, 8.65], [-5.7, 0.22, 8.8], [-8.2, 2.71, 9.05], [-10.58, 5.82, 9.11], [-7.94, 5.72, 9.23], [-6.9, 0.65, 10.58], [-9.55, 0.74, 10.66], [-6.54, 3.64, 10.75], [-9.19, 6.25, 10.89], [-8.27, 2.4, 11.09], [-9.2, 4.22, 11.33], [-10.94, 5.97, 12.06], [-5.68, 0.51, 12.37], [-10.94, 3.96, 12.56], [-8.28, 6.59, 12.67], [-9.71, 2.19, 12.78], [-7.05, 2.24, 12.83], [-6.91, 4.42, 14.22], [-9.57, 4.47, 14.28], [-5.68, 0.07, 14.38], [-8.34, 2.69, 14.49], [-8.28, 6.15, 14.68], [-8.34, 0.69, 14.99], [-10.11, 2.43, 15.7], [-11.0, 4.26, 16.01], [-10.11, 0.43, 16.2], [-7.45, 3.06, 16.31], [-9.71, 5.93, 16.41], [-7.05, 5.98, 16.47], [-6.08, 0.88, 17.86], [-8.74, 0.94, 17.91], [-10.99, 3.81, 18.02], [-8.34, 6.44, 18.13], [-7.45, 2.61, 18.32], [-8.34, 4.44, 18.63], [-10.1, 6.18, 19.35], [-10.17, 0.73, 19.61], [-10.09, 4.16, 19.81], [-7.45, 6.8, 19.96], [-8.87, 2.39, 20.07], [-6.22, 2.46, 20.13], [-6.06, 4.65, 21.47], [-8.71, 4.63, 21.56], [-10.19, 0.34, 21.64], [-7.46, 2.92, 21.84], [-7.43, 6.34, 22.0], [-7.51, 0.91, 22.3], [-9.25, 2.64, 23.1], [-10.19, 4.47, 23.23], [-9.25, 0.58, 23.38], [-6.53, 3.32, 23.63], [-8.88, 6.12, 23.6], [-6.13, 6.18, 23.69], [-4.07, 0.72, 36.18], [-4.9, 1.86, 34.1], [-3.5, 2.02, 32.03], [-4.07, 0.74, 29.95], [-4.91, 1.89, 27.86], [-3.49, 2.01, 25.83], [-6.3, 1.69, 36.18], [-7.14, 2.83, 34.1], [-5.74, 3.0, 32.03], [-6.3, 1.7, 29.94], [-7.12, 2.84, 27.85], [-5.74, 2.99, 25.56], [-8.54, 2.66, 36.18], [-9.38, 3.8, 34.1], [-7.97, 3.97, 32.03], [-8.52, 2.68, 30.0], [-9.34, 3.79, 27.95], [-7.95, 3.94, 25.77], [-4.62, 5.58, 36.18], [-5.46, 6.71, 34.1], [-4.05, 6.88, 32.03], [-4.62, 5.58, 29.95], [-5.44, 6.71, 27.89], [-3.96, 6.86, 25.87], [-6.86, 6.55, 36.18], [-6.86, 0.4, 34.1], [-5.46, 0.57, 32.03], [-6.85, 6.55, 29.94], [-6.87, 0.38, 27.87], [-5.44, 0.59, 25.86], [-8.26, 0.24, 36.18], [-9.1, 1.37, 34.1], [-7.7, 1.54, 32.03], [-8.25, 0.25, 29.99], [-9.08, 1.4, 27.98], [-7.68, 1.51, 25.86], [-10.5, 1.21, 36.18], [-0.7, 2.34, 34.1], [-9.94, 2.51, 32.03], [-10.51, 1.22, 29.96], [-0.69, 2.37, 27.83], [-9.88, 2.49, 25.78], [-2.1, 2.18, 36.18], [-2.94, 3.31, 34.1], [-1.54, 3.48, 32.03], [-2.1, 2.19, 29.96], [-2.91, 3.31, 27.88], [-1.51, 3.45, 25.57], [-4.34, 3.15, 36.18], [-5.18, 4.28, 34.1], [-3.78, 4.45, 32.03], [-4.34, 3.17, 29.93], [-5.2, 4.3, 27.79], [-3.74, 4.43, 25.89], [-6.58, 4.12, 36.18], [-7.42, 5.25, 34.1], [-6.01, 5.42, 32.03], [-6.57, 4.14, 29.92], [-7.42, 5.28, 27.78], [-6.0, 5.49, 25.71], [-8.82, 5.09, 36.18], [-9.66, 6.22, 34.1], [-8.25, 6.39, 32.03], [-8.79, 5.1, 29.98], [-9.64, 6.23, 27.99], [-8.3, 6.38, 25.6], [-11.06, 6.06, 36.18], [-1.26, 7.19, 34.1], [-9.66, 0.08, 32.03], [-11.06, 6.06, 29.97], [-1.28, 7.19, 27.93], [-9.64, 0.12, 26.06], [-2.66, 7.03, 36.18], [-2.67, 0.88, 34.1], [-1.26, 1.05, 32.03], [-2.66, 7.04, 29.98], [-2.66, 0.9, 27.9], [-1.23, 1.06, 25.81], [-10.78, 3.63, 36.18], [-0.98, 4.77, 34.1], [-10.21, 4.94, 32.03], [-10.77, 3.65, 29.94], [-1.01, 4.77, 27.84], [-10.15, 4.89, 26.01], [-2.38, 4.61, 36.18], [-3.22, 5.74, 34.1], [-1.81, 5.91, 32.03], [-2.38, 4.61, 29.97], [-3.19, 5.74, 27.9], [-1.69, 5.92, 25.6]], "relaxed_positions_A": [[-2.54, 4.17, 7.02], [-5.06, 4.27, 7.08], [-2.24, 7.17, 7.15], [-3.88, 2.59, 7.4], [-3.78, 5.93, 7.52], [-4.01, 0.49, 7.36], [-10.88, 2.27, 8.52], [-1.21, 4.09, 8.65], [-0.38, 0.22, 8.8], [-2.88, 2.71, 9.05], [-5.26, 5.82, 9.11], [-2.62, 5.72, 9.23], [-1.58, 0.65, 10.58], [-4.23, 0.74, 10.66], [-1.22, 3.64, 10.75], [-3.87, 6.25, 10.89], [-2.95, 2.4, 11.09], [-3.88, 4.22, 11.33], [-5.62, 5.97, 12.06], [-0.36, 0.51, 12.37], [-5.62, 3.96, 12.56], [-2.96, 6.59, 12.67], [-4.39, 2.19, 12.78], [-1.73, 2.24, 12.83], [-1.59, 4.42, 14.22], [-4.25, 4.47, 14.28], [-0.36, 0.07, 14.38], [-3.02, 2.69, 14.49], [-2.96, 6.15, 14.68], [-3.02, 0.69, 14.99], [-4.79, 2.43, 15.7], [-5.68, 4.26, 16.01], [-4.79, 0.43, 16.2], [-2.13, 3.06, 16.31], [-4.39, 5.93, 16.41], [-1.73, 5.98, 16.47], [-0.76, 0.88, 17.86], [-3.42, 0.94, 17.91], [-5.68, 3.81, 18.02], [-3.02, 6.44, 18.13], [-2.13, 2.61, 18.32], [-3.02, 4.44, 18.63], [-4.79, 6.17, 19.34], [-4.86, 0.72, 19.62], [-4.77, 4.16, 19.81], [-2.13, 6.79, 19.94], [-3.55, 2.38, 20.05], [-0.89, 2.46, 20.11], [-0.72, 4.65, 21.47], [-3.39, 4.64, 21.51], [-4.88, 0.32, 21.64], [-2.15, 2.92, 21.8], [-2.1, 6.34, 21.99], [-2.16, 0.91, 22.27], [-3.89, 2.62, 23.02], [-4.82, 4.47, 23.17], [-3.89, 0.57, 23.35], [-1.29, 3.4, 23.59], [-3.56, 6.12, 23.55], [-0.83, 6.22, 23.7], [-7.86, 4.17, 7.02], [-10.38, 4.27, 7.08], [-7.55, 7.17, 7.15], [-9.2, 2.59, 7.4], [-9.1, 5.93, 7.52], [-9.33, 0.49, 7.36], [-5.56, 2.27, 8.52], [-6.53, 4.09, 8.65], [-5.7, 0.22, 8.8], [-8.2, 2.71, 9.05], [-10.58, 5.82, 9.11], [-7.94, 5.72, 9.23], [-6.9, 0.65, 10.58], [-9.55, 0.74, 10.66], [-6.54, 3.64, 10.75], [-9.19, 6.25, 10.89], [-8.27, 2.4, 11.09], [-9.2, 4.22, 11.33], [-10.94, 5.97, 12.06], [-5.68, 0.51, 12.37], [-10.94, 3.96, 12.56], [-8.28, 6.59, 12.67], [-9.71, 2.19, 12.78], [-7.05, 2.24, 12.83], [-6.91, 4.42, 14.22], [-9.57, 4.47, 14.28], [-5.68, 0.07, 14.38], [-8.34, 2.69, 14.49], [-8.28, 6.15, 14.68], [-8.34, 0.69, 14.99], [-10.11, 2.43, 15.7], [-11.0, 4.26, 16.01], [-10.11, 0.43, 16.2], [-7.45, 3.06, 16.31], [-9.71, 5.93, 16.41], [-7.05, 5.98, 16.47], [-6.08, 0.88, 17.86], [-8.74, 0.94, 17.91], [-10.99, 3.81, 18.02], [-8.34, 6.44, 18.13], [-7.45, 2.61, 18.32], [-8.34, 4.44, 18.63], [-10.11, 6.17, 19.34], [-10.17, 0.72, 19.62], [-10.09, 4.16, 19.82], [-7.46, 6.79, 19.95], [-8.87, 2.38, 20.06], [-6.22, 2.45, 20.12], [-6.06, 4.64, 21.46], [-8.71, 4.64, 21.56], [-10.18, 0.32, 21.64], [-7.45, 2.91, 21.84], [-7.42, 6.33, 22.01], [-7.5, 0.89, 22.28], [-9.24, 2.63, 23.1], [-10.17, 4.47, 23.23], [-9.23, 0.57, 23.38], [-6.5, 3.29, 23.6], [-8.86, 6.11, 23.62], [-6.12, 6.17, 23.7], [-4.15, 0.76, 36.3], [-4.99, 1.89, 34.22], [-3.59, 2.06, 32.15], [-4.14, 0.76, 30.05], [-4.94, 1.9, 27.94], [-3.52, 2.04, 25.88], [-6.39, 1.73, 36.3], [-7.23, 2.86, 34.22], [-5.83, 3.03, 32.15], [-6.37, 1.72, 30.05], [-7.14, 2.86, 27.94], [-5.78, 3.02, 25.57], [-8.63, 2.7, 36.3], [-9.47, 3.83, 34.22], [-8.06, 4.0, 32.15], [-8.6, 2.7, 30.09], [-9.38, 3.81, 28.02], [-7.99, 3.97, 25.87], [-4.71, 5.61, 36.3], [-5.55, 6.74, 34.22], [-4.14, 6.91, 32.15], [-4.69, 5.6, 30.03], [-5.48, 6.73, 27.96], [-4.0, 6.9, 25.96], [-6.95, 6.58, 36.3], [-6.95, 0.43, 34.22], [-5.55, 0.6, 32.15], [-6.93, 6.57, 30.04], [-6.89, 0.41, 27.94], [-5.47, 0.62, 25.92], [-8.35, 0.27, 36.3], [-9.19, 1.4, 34.22], [-7.79, 1.57, 32.15], [-8.33, 0.27, 30.09], [-9.12, 1.42, 28.06], [-7.71, 1.54, 25.93], [-10.59, 1.24, 36.3], [-0.79, 2.38, 34.22], [-10.02, 2.54, 32.15], [-10.58, 1.24, 30.07], [-0.72, 2.39, 27.92], [-9.91, 2.52, 25.85], [-2.19, 2.21, 36.3], [-3.03, 3.35, 34.22], [-1.63, 3.51, 32.15], [-2.17, 2.21, 30.06], [-2.94, 3.33, 27.94], [-1.53, 3.47, 25.56], [-4.43, 3.18, 36.3], [-5.27, 4.32, 34.22], [-3.86, 4.49, 32.15], [-4.42, 3.2, 30.02], [-5.23, 4.31, 27.85], [-3.76, 4.46, 25.94], [-6.67, 4.15, 36.3], [-7.51, 5.29, 34.22], [-6.1, 5.46, 32.15], [-6.65, 4.16, 30.03], [-7.44, 5.3, 27.86], [-6.02, 5.5, 25.73], [-8.91, 5.13, 36.3], [-9.75, 6.26, 34.22], [-8.34, 6.43, 32.15], [-8.87, 5.12, 30.07], [-9.67, 6.25, 28.04], [-8.31, 6.42, 25.67], [-11.14, 6.1, 36.3], [-1.35, 7.23, 34.22], [-9.75, 0.12, 32.15], [-11.13, 6.08, 30.06], [-1.31, 7.21, 28.0], [-9.67, 0.15, 26.09], [-2.75, 7.07, 36.3], [-2.75, 0.92, 34.22], [-1.35, 1.09, 32.15], [-2.74, 7.06, 30.08], [-2.69, 0.92, 28.0], [-1.27, 1.08, 25.9], [-10.87, 3.67, 36.3], [-1.07, 4.8, 34.22], [-10.3, 4.97, 32.15], [-10.85, 3.68, 30.04], [-1.04, 4.79, 27.89], [-10.19, 4.92, 26.05], [-2.47, 4.64, 36.3], [-3.31, 5.77, 34.22], [-1.9, 5.94, 32.15], [-2.45, 4.64, 30.05], [-3.23, 5.76, 27.97], [-1.73, 5.95, 25.64]], "largest_force_eV_per_A": 0.067}, "notes_on_the_results": {"known_limit": "Against measurements of liquid metals on crystals with a gap, this method's works of separation did worse than predicting no change. They are those of ideal, clean faces, and can be many times the measured ones, above all on diamond, SiC and nitrides. "}, "run_times": ["structure search with the learned potential PET-MAD and D3 (210 atoms): 412 s on 16 vCPUs (AMD EPYC).", "r²SCAN+rVV10 potentials and edges of a bulk crystal in our DFT code (12 atoms): 6 s on 16 vCPUs (AMD EPYC).", "HSE06 band edges of a bulk crystal in our DFT code (12 atoms): 7 s on 16 vCPUs (AMD EPYC).", "r²SCAN+rVV10 relaxation of a slab in our DFT code, 3 runs (90 to 210 atoms): 66 to 1,085 s each on 16 vCPUs (AMD EPYC, Intel Xeon).", "r²SCAN+rVV10 single point of a slab in our DFT code (210 atoms): 767 s on 60 vCPUs (AMD EPYC).", "r²SCAN+rVV10 single point of a slab in our DFT code, 2 runs (90 to 120 atoms): 207 to 219 s each on 16 vCPUs (AMD EPYC)."]}